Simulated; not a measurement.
{"formula": "Y7OsBr12", "space_group": "R-3", "property": "Bader charges", "method": {"name": "r²SCAN+rVV10, with Bader's analysis of the density", "program": "our DFT code", "known_error": "In our tests on over 100 crystals, our DFT code's and VASP's mean charges of an element differed by 0.01 e in the median, and by about 0.3 e at most, in perchlorates, where our DFT code's match a calculation with all the electrons."}, "notes": ["Sites are numbered by element in the order of the structure's list, and are given only where an element's atoms differ by 0.05 e or more.", "A Bader charge is not an oxidation state: in a salt it's usually smaller, and in an alloy it also counts how the atoms share the space.", "Our own script averages the atoms' charges, and gives any maximum of the density on a bond between two like atoms of a non-metal or metalloid to those atoms.", "Electrons between the atoms, as in an electride, count as an atom's unless the density has a maximum there.", "The values leave out spin–orbit coupling.", "The remaining notes are on the crystal's structure and ground state.", "Without a U, r²SCAN+rVV10 can turn an insulating oxide or halide with moments into a metal.", "r²SCAN+rVV10 can give a metal moments that are too large, or that the real one lacks, and can choose the wrong order."], "structure": {"cell": {"a": 14.597, "c": 9.994}, "sites": [["Y", "3a", 0, 0, 0], ["Y", "18f", 0.0455, 0.1668, 0.3476], ["Os", "3b", 0, 0, 0.5], ["Br", "18f", 0.0203, 0.588, 0.1608], ["Br", "18f", 0.05, 0.1812, 0.8457]], "relaxed_in": "r²SCAN+rVV10", "starting_structure": "a guess, made by putting other elements into another crystal's structure, and relaxing or resizing it with learned potentials"}, "values": {"mean_charges_e": {"Y": 1.78, "Os": -3.27, "Br": -0.77}, "charges_of_unlike_sites_e": {"Y1": 2.0, "Y2": 1.75}, "mean_basin_volumes_Å3": {"Y": 16.2, "Os": 39.1, "Br": 38.2}}, "ground_state": {"method": "r²SCAN+rVV10", "program": "our DFT code", "energy_above_hull_meV_per_atom": 7, "magnetic_order": "ferromagnetic"}, "run_times": {"this_property": ["Our DFT code, r²SCAN+rVV10 single point with Bader charges (20 atoms, 162 k-points, spin-polarised): 2.7 min on 16 vCPUs (Intel Xeon)."]}}